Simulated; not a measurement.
{"formula": "Ba5VN5", "space_group": "C2/m", "property": "plasma frequency and Fermi velocity", "method": {"name": "r²SCAN+rVV10", "program": "The DFT code and BoltzTraP2 26.3.1", "known_error": "In our tests on 28 metals, its plasma frequencies missed the measured ones by 13% in the median and were mostly too high, most of all in the magnets Fe and FeSn, at 1.7 and 2.6 times the measured."}, "notes": ["BoltzTraP2 interpolated the bands from 2220 irreducible k-points. The sums over the Fermi surface are at 300 K, without spin–orbit coupling. The plasma frequency is Drude's, unscreened. All electrons are taken to have one mean free path λ, which isn't calculated. Correlations that make electrons heavier are left out.", "These are the figures of the magnetic order that is given, and can change much with that order."], "caution": "Some of these results are doubtful; see the notes after them.", "values": {"plasma_frequency_eV": 0.34, "rms_fermi_velocity_1e5_m_per_s": 1.43, "resistivity_times_mean_free_path_1e-16_ohm_m2": 708, "lowest_plasma_frequency_eV": 0.14, "highest_plasma_frequency_eV": 0.54, "resistivity_times_mean_free_path_along_best_axis_1e-16_ohm_m2": 296, "resistivity_times_mean_free_path_along_worst_axis_1e-16_ohm_m2": null, "spin_polarisation_of_current_percent": 98}, "structure": {"cell": {"a": 10.561, "b": 11.84, "c": 9.427, "beta": 111.7}, "sites": [["Ba", "4i", 0.0822, 0, 0.1937], ["Ba", "4i", 0.3372, 0, 0.0014], ["Ba", "4i", 0.3948, 0, 0.6244], ["Ba", "8j", 0.1711, 0.2641, 0.7611], ["V", "4g", 0, 0.2415, 0], ["N", "4i", 0.3529, 0, 0.3144], ["N", "8j", 0.0646, 0.3292, 0.1691], ["N", "8j", 0.1336, 0.1484, 0.9916]], "relaxed_in": "r²SCAN+rVV10", "starting_structure": "a guess, made by putting other elements into another crystal's structure, and relaxing or resizing it with learned potentials"}, "ground_state": {"method": "r²SCAN+rVV10", "program": "dft", "energy_above_hull_meV_per_atom": 22, "magnetic_order": "ferrimagnetic", "kind_of_order_is_decided_in_this_method": false}, "notes_on_the_results": {"notes": ["The plasma frequency is 0.54 eV normal to the bc plane, 0.15 along c and 0.14 along b, with a root mean square of 0.34.", "The resistivity times λ is 296 × 10⁻¹⁶ Ω m² normal to the bc plane, 2200 along b and 2400 along c, with a harmonic mean of 708. A product of over 999 isn't given as a value, since it is only rough, and the k-mesh's noise can make it far too low.", "The mean plasma frequency is 0.03 eV for the spin of the positive moments and 0.33 eV for the spin of the negative moments, which add in squares. In these sums the two spins have 0.00 and 0.05 states per eV and atom. With one relaxation time, the current's spin polarisation is 98%, in favour of the spin of the negative moments.", "A plasma frequency under 0.2 eV may be mostly the k-mesh's noise.", "In this method it has few carriers, whose number rests on a slight overlap of the bands, so these figures are only rough.", "The remaining notes are on the crystal's structure and ground state.", "The magnetic order is undecided, since the lowest states are too close to rank with confidence. DFT often gives a metal weak moments that the real one lacks, so this one's may not be real.", "The ground state's bands, in r²SCAN+rVV10, touch or overlap only slightly, and that functional can close a real gap."]}, "run_times": {"this_property": ["r²SCAN+rVV10 single point with band energies, 13 runs (22 atoms, 240 k-points, spin-polarised): from 2.5 min (bands at 113 k-points) to 6.0 min (bands at 555 k-points) on 16 vCPUs (AMD EPYC), summing to 50 min.", "BoltzTraP2, band interpolation and Boltzmann transport, 5 runs (22 atoms, 11 bands): from 4 s (113 irreducible k-points) to 32 s (2,220 irreducible k-points) on 4 vCPUs (AMD EPYC), summing to 53 s.", "Together these used 13 vCPU-hours."]}}